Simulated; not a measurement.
{"material": "I4/m Ti₅Te₄(100) on Fm-3m ZrO₂(110)", "family": "metals on semiconductors and insulators", "design": {"substrate": "ZrO2 Fm-3m", "film": "Ti5Te4", "fit": 1}, "method": "One abrupt interface between two stoichiometric slabs in vacuum, at 0 K, with the film strained to the substrate. Indices are on the axes of each space group's standard setting. Each crystal was relaxed beforehand in r²SCAN+rVV10 in VASP. The learned potential PET-MAD ranked its faces and endings, and with D3 chose the arrangement, and but for magnetic metals and some other magnets set the film's thinning and inner displacements and each slab's far face, which DFT holds as they are. r²SCAN+rVV10 in our DFT code (PAW, 480 eV, dipole correction) relaxed up to 6 Å on each side of the interface, and the same atoms of each slab alone, for up to three pairs of endings. The values are those of the pair with the highest work of separation less the cost of its two cuts, which is the potential's less what the bare slabs gain in DFT. Band edges are those of the unstrained bulk crystals in HSE06, plus any spin–orbit shift from r²SCAN in VASP, lined up by the atoms' potentials in each slab's middle, and followed to the interface along any field there.", "check_against_measurements": {"summary": "The barriers were compared with published measurements on 249 pairs, whatever face was measured and with a pair's two barriers related by its measured gap, and were 0.45 eV off for electrons and 0.53 for holes (root mean square), with the largest misses on wide gaps. Their differences between two substrates under one metal beat predicting none, though for electrons only narrowly without the gaps of over 5 eV, but those between two metals on one substrate didn't: they were 0.44 eV off against 0.38, though 70% of those measured at 0.2 eV or more had the right sign. The works were compared with those of 62 pairs, mostly from liquid drops on ceramics or glass and then raised by 28% (the median by which the solid metals' calculated surface energies exceed their liquids' measured surface tensions), and were 0.76 J/m² too high on average, most of all on nitrides, SiC and diamond, and their differences were worse than predicting none (1.04 against 0.54 J/m²). The dipole is unchecked. Where two metals' barriers were calculated to differ by 0.65 eV or more, the measured difference was typically a third of that, so a ranking of metals is the calculation's, and may not hold in real contacts. The 25 electron barriers that were calculated at 0.6 eV or less, with 1.5 eV or more for holes, were 0.5 eV too low on average. About a fifth of the library was added after this comparison: most of its magnets, ordered alloys and semimetals, every crystal of over 24 atoms, and those with Pr, Nd or a noble gas. Eleven electron barriers with those metals, seven of them Cr's, were then 0.77 eV off, or 0.43 without Cr on BN, which was 2.2 eV too low. Three more were stopped unfinished.", "properties": {"electron barrier": {"bar": "missed, with an error in a change of substrate of 0.63 eV, against a bar of 0.40 and 1.31 for predicting no change", "least_change_taken_as_resolved": "0.65 eV"}, "hole barrier": {"bar": "missed, with an error in a change of substrate of 0.80 eV, against a bar of 0.40 and 1.71 for predicting no change", "least_change_taken_as_resolved": "0.8 eV"}}, "failed": {"a barrier's change between two metals on one substrate": "an error of 0.44 eV, against a bar of 0.40 and 0.38 for predicting no change", "work of separation": "an error in a change of 1.04 J/m², against a bar of 0.45 and 0.54 for predicting no change"}}, "known_limit": "Against measurements of liquid metals on crystals with a gap, this method's works of separation did worse than predicting no change. They are those of ideal, clean faces, and can be many times the measured ones, above all on diamond, SiC and nitrides. Our DFT code often warns that a k-mesh, which is shifted off Γ, lacks the crystal's symmetry. For 107 bulk crystals with that warning, the HSE06 gaps were within 0.1 eV of VASP's. Its effect on the slabs is untested.", "warnings": ["Nothing tests how far the two crystals would react in time, or whether this interface could be grown. Other faces, endings or oxygen contents can give very different values."], "caution": "Some of these results are doubtful; see the notes after them.", "substrate": {"formula": "ZrO2", "space_group": "Fm-3m", "lattice_lengths_A": [5.081, 5.081, 5.081], "face": "(110)", "cells_in_the_ending": 1, "outer_planes_before_relaxing": "ZrO₂, ZrO₂ at 1.8 Å", "on_the_relaxed_bare_face": "each element's outermost atom lies at a depth of 0.0 Å for O and 0.3 Å for Zr", "hse06_gap_eV": 5.0, "r2scan_rvv10_gap_without_spin_orbit_coupling_eV": 3.89, "spin_orbit_coupling_included": true, "bare_ionisation_energy_eV": 6.52, "bare_electron_affinity_eV": 1.53}, "film": {"formula": "Ti5Te4", "space_group": "I4/m", "lattice_lengths_A": [10.152, 10.152, 3.738], "face": "(100)", "cells_in_the_ending": 1, "outer_planes_before_relaxing": "Te, Ti at 0.9 Å, Ti at 1.6 Å, Te at 2.2 Å", "on_the_relaxed_bare_face": "each element's outermost atom lies at a depth of 0.0 Å for Te and 1.2 Å for Ti", "note": "The lattice lengths are the unstrained crystal's, and the bare levels the strained film's.", "bare_work_function_eV": 3.66}, "fit": "1 cell of Ti₅Te₄(100) on 2 of ZrO₂(110), with [001] along [1-10], in 36.5 Å² and 93 atoms; the film is strained by +0.1% and −3.9% in the plane and +1.6% along its normal", "values": {"electron_barrier_eV": 0.23, "hole_barrier_eV": 4.76, "work_of_separation_J_per_m2": 0.75, "shortest_distance_across_A": 1.95, "interface_dipole_eV": 1.9}, "standard_errors": {"electron_barrier_eV": 0.2, "hole_barrier_eV": 0.2, "interface_dipole_eV": 0.2}, "definitions": {"electron_barrier_eV": "The substrate's conduction edge less the Fermi level.", "hole_barrier_eV": "The Fermi level less the substrate's valence edge.", "work_of_separation_J_per_m2": "The energy to part the interface into two relaxed slabs, with the film still strained.", "shortest_distance_across_A": "The shortest distance between an atom of the substrate and one of the film.", "interface_dipole_eV": "How far joining raises the film's levels against the substrate's, from where a common vacuum level puts them.", "standard_errors": "Rough allowances for tied endings, a field in a slab, charge in r²SCAN's bands or a semimetal's gap on the k-mesh. They aren't statistical, and leave out the method's own error."}, "search": ["the learned potential PET-MAD, with D3's dispersion, relaxed 32 placings, and has a work of separation of 1.09 J/m² for this one", "ZrO₂ ends, before relaxing and in one cell of its face, in ZrO₂, ZrO₂ at 1.8 Å", "Ti₅Te₄ ends, before relaxing and in one cell of its face, in Te, Ti at 0.9 Å, Ti at 1.6 Å, Te at 2.2 Å"], "other_endings": [], "bonding": "shortest distance across 1.95 Å (Ti–O, the film's atom first); contacts within 1.17 times their covalent radii and 0.7 Å of both atoms' shortest: Ti–O 2.7 per nm² at 1.95 Å, Te–Zr 2.7 per nm² at 2.99 Å", "structure": {"cell_A": [[3.593, 0.0, 0.0], [0.0, 10.161, 0.0], [0.0, 0.0, 50.4]], "symbols": "Zr O O Zr O O Zr O O Zr O O Zr O O Zr O O Zr O O Zr O O Zr O O Zr O O Zr O O Zr O O Zr O O Zr O O Zr O O Zr O O Zr O O Zr O O Zr O O Zr O O Zr O O Zr O O Te Ti Ti Te Ti Te Ti Ti Te Te Ti Ti Te Ti Te Ti Ti Te Te Ti Ti Te Ti Te Ti Ti Te", "substrate_atoms": 66, "positions_from_the_learned_potential_A": [[0.0, 10.16, 7.23], [1.8, 1.23, 6.97], [1.8, 3.86, 6.97], [1.8, 2.54, 8.62], [0.0, 3.8, 8.81], [0.0, 1.27, 8.81], [3.59, 0.0, 10.67], [1.8, 1.27, 10.6], [1.8, 3.82, 10.6], [1.8, 2.54, 12.39], [0.0, 3.81, 12.39], [0.0, 1.27, 12.39], [0.0, 0.0, 14.19], [1.8, 1.27, 14.19], [1.8, 3.81, 14.19], [1.8, 2.54, 15.98], [0.0, 3.81, 15.98], [0.0, 1.27, 15.98], [0.0, 0.0, 17.78], [1.8, 1.27, 17.78], [1.8, 3.81, 17.78], [1.8, 2.54, 19.58], [0.0, 3.81, 19.58], [0.0, 1.27, 19.58], [3.59, 0.04, 21.25], [1.8, 1.13, 21.37], [1.79, 3.68, 21.4], [1.8, 2.67, 23.4], [3.59, 4.1, 23.26], [3.59, 1.52, 23.18], [3.59, 0.09, 24.73], [1.8, 1.26, 25.0], [1.79, 3.97, 25.04], [0.0, 5.08, 7.23], [1.8, 6.31, 6.97], [1.8, 8.94, 6.97], [1.8, 7.62, 8.62], [0.0, 8.88, 8.81], [0.0, 6.35, 8.81], [3.59, 5.08, 10.67], [1.8, 6.35, 10.6], [1.8, 8.9, 10.6], [1.8, 7.62, 12.39], [0.0, 8.89, 12.39], [0.0, 6.35, 12.39], [0.0, 5.08, 14.19], [1.8, 6.35, 14.19], [1.8, 8.89, 14.19], [1.8, 7.62, 15.98], [0.0, 8.89, 15.98], [0.0, 6.35, 15.98], [0.0, 5.08, 17.78], [1.8, 6.35, 17.78], [1.8, 8.89, 17.78], [1.8, 7.62, 19.58], [0.0, 8.89, 19.58], [0.0, 6.35, 19.58], [0.0, 4.98, 21.3], [1.79, 6.2, 21.63], [1.8, 8.74, 21.37], [1.8, 7.8, 23.19], [0.0, 9.07, 23.07], [3.59, 6.67, 23.85], [3.59, 5.13, 25.11], [1.79, 6.08, 26.18], [1.8, 8.94, 24.85], [3.59, 7.52, 43.43], [1.79, 9.24, 42.23], [1.79, 6.44, 41.62], [3.58, 0.89, 41.14], [3.59, 8.16, 40.47], [3.58, 5.21, 39.93], [1.79, 10.1, 39.22], [1.79, 6.83, 38.56], [1.79, 2.48, 38.2], [3.58, 8.74, 37.62], [3.59, 4.34, 37.3], [3.59, 1.15, 36.61], [1.79, 5.93, 35.94], [1.79, 3.07, 35.34], [1.79, 0.21, 34.75], [3.59, 4.98, 34.07], [3.59, 1.79, 33.39], [3.59, 7.52, 33.04], [1.79, 3.67, 32.47], [1.79, 9.43, 32.14], [1.79, 6.2, 31.37], [3.59, 0.92, 30.8], [3.59, 8.05, 30.24], [3.59, 5.22, 29.39], [1.79, 9.77, 29.25], [1.79, 6.75, 27.91], [3.59, 8.81, 27.42]], "relaxed_positions_A": [[0.0, 10.16, 7.23], [1.8, 1.23, 6.97], [1.8, 3.86, 6.97], [1.8, 2.54, 8.62], [0.0, 3.8, 8.81], [0.0, 1.27, 8.81], [3.59, 0.0, 10.67], [1.8, 1.27, 10.6], [1.8, 3.82, 10.6], [1.8, 2.54, 12.39], [0.0, 3.81, 12.39], [0.0, 1.27, 12.39], [0.0, 0.0, 14.19], [1.8, 1.27, 14.19], [1.8, 3.81, 14.19], [1.8, 2.54, 15.98], [0.0, 3.81, 15.98], [0.0, 1.27, 15.98], [0.0, 0.0, 17.78], [1.8, 1.27, 17.78], [1.8, 3.81, 17.78], [1.8, 2.54, 19.58], [0.0, 3.81, 19.58], [0.0, 1.27, 19.58], [3.59, 0.04, 21.3], [1.8, 1.07, 21.29], [1.8, 3.62, 21.4], [1.8, 2.68, 23.46], [3.59, 4.08, 23.28], [3.59, 1.51, 23.14], [3.59, 0.07, 24.75], [1.8, 1.23, 24.98], [1.8, 3.92, 25.06], [0.0, 5.08, 7.23], [1.8, 6.31, 6.97], [1.8, 8.94, 6.97], [1.8, 7.62, 8.62], [0.0, 8.88, 8.81], [0.0, 6.35, 8.81], [3.59, 5.08, 10.67], [1.8, 6.35, 10.6], [1.8, 8.9, 10.6], [1.8, 7.62, 12.39], [0.0, 8.89, 12.39], [0.0, 6.35, 12.39], [0.0, 5.08, 14.19], [1.8, 6.35, 14.19], [1.8, 8.89, 14.19], [1.8, 7.62, 15.98], [0.0, 8.89, 15.98], [0.0, 6.35, 15.98], [0.0, 5.08, 17.78], [1.8, 6.35, 17.78], [1.8, 8.89, 17.78], [1.8, 7.62, 19.58], [0.0, 8.89, 19.58], [0.0, 6.35, 19.58], [0.0, 4.96, 21.36], [1.8, 6.16, 21.59], [1.8, 8.7, 21.36], [1.8, 7.77, 23.22], [0.0, 9.06, 23.06], [3.59, 6.63, 23.77], [3.59, 5.18, 25.17], [1.8, 6.13, 26.03], [1.8, 8.92, 24.82], [3.59, 7.51, 43.38], [1.79, 9.24, 42.18], [1.79, 6.43, 41.57], [3.59, 0.88, 41.1], [3.59, 8.15, 40.42], [3.59, 5.2, 39.88], [1.79, 10.1, 39.17], [1.79, 6.82, 38.51], [1.8, 2.47, 38.15], [3.59, 8.73, 37.57], [3.59, 4.34, 37.25], [3.6, 1.15, 36.57], [1.8, 5.92, 35.89], [1.79, 3.06, 35.29], [1.8, 0.2, 34.7], [3.59, 4.97, 34.02], [3.59, 1.79, 33.34], [3.59, 7.5, 32.96], [1.79, 3.67, 32.41], [1.8, 9.42, 32.1], [1.8, 6.2, 31.28], [3.59, 0.9, 30.78], [3.59, 8.03, 30.14], [3.59, 5.24, 29.27], [1.8, 9.77, 29.22], [1.8, 6.8, 27.85], [3.59, 8.83, 27.39]], "largest_force_eV_per_A": 0.067}, "notes_on_the_results": {"warnings": ["The Fermi level has reached r²SCAN's own conduction band, whose carriers hold it back, so the barriers are less sure. The edges are read just behind the relaxed atoms."]}, "run_times": ["structure search with the learned potential PET-MAD and D3 (93 atoms): 243 s on 16 vCPUs (AMD EPYC).", "r²SCAN+rVV10 potentials and edges of a bulk crystal in our DFT code (3 atoms): 3 s on 16 vCPUs (AMD EPYC).", "HSE06 band edges of a bulk crystal in our DFT code (3 atoms): 7 s on 16 vCPUs (Intel Xeon).", "r²SCAN+rVV10 relaxation of a slab in our DFT code, 3 runs (27 to 93 atoms): 45 to 490 s each on 16 vCPUs (Intel Xeon).", "r²SCAN+rVV10 single point of a slab in our DFT code, 3 runs (27 to 93 atoms): 42 to 657 s each on 16 vCPUs (Intel Xeon)."]}